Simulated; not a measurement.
{"series": "Paramagnetic pairs with Ge on a site of C in diamond, at the charge -1", "what_changes": "its partner (a small v is a vacancy)", "about": "These values are gathered from the members' own records, and the series may have further members that aren't given here. A pair of members is compared in the methods that have both. The methods disagree on it if two put it in opposite orders, each by more than any stated margin, and it's otherwise too close to tell if one is within that margin. Signs are counted likewise. A percentage is null where the mean size is within the margin. Agreement between methods doesn't show that they're right.", "quantities": [{"quantity": "the principal hyperfine coupling of ¹³C, for the shell and along the axis where it's largest in HSE06, in MHz", "methods_and_checks": ["These are calculated by DFT in VASP, in HSE06, a dielectric-dependent PBE0, r²SCAN and PBEsol, all at HSE06's static structure, with no spin–orbit coupling. Even in the hybrids, a small isotropic part can be off by tens of per cent or more for that reason, as each record's tests on radicals show. Each cell has one k-point. For the same spin density a coupling goes as 1/S. Against measured couplings, HSE06's median error in size was 7% for nuclei other than transition-metal guests' own, which passed our check, and 39% for those, which missed it: d³ and d⁵ ions were too small, and the d⁷ and d⁸ ions of Co, Ni and Cu too large."], "members": [{"member": "Be_C, S = 1/2", "HSE06": 37.6, "DD-PBE0": 35.6, "r²SCAN": 42.8, "PBEsol": 30.2}, {"member": "C_i, S = 1/2", "HSE06": 236.0, "DD-PBE0": 226.0, "r²SCAN": 289.0, "PBEsol": 192.0}, {"member": "Mg_C, S = 1/2", "HSE06": 243.0, "DD-PBE0": 229.0, "r²SCAN": 258.0, "PBEsol": 190.0}, {"member": "O_C, S = 1/2", "note": "its own record has a further note; never the lowest charge", "HSE06": 308.0, "DD-PBE0": 293.0, "r²SCAN": 358.0, "PBEsol": 241.0}, {"member": "S_C, S = 1/2", "HSE06": 281.0, "DD-PBE0": 264.0, "r²SCAN": 290.0, "PBEsol": 214.0}, {"member": "v_C, S = 1/2", "note": "its own record has a further note. The energy changes little in HSE06 as the spin is shared otherwise among its atoms, so a real centre may share it otherwise, or show an average.", "HSE06": 170.0, "DD-PBE0": 162.0, "r²SCAN": 173.0, "PBEsol": 117.0}], "agreement": {"margin": 1.0, "all methods": {"on_each_member's_sign": {"agree": 6, "disagree": 0}, "on_each_pair's_order": {"agree": 13, "disagree": 1, "too_close_to_tell": 1}}, "DD-PBE0 against HSE06": {"on_each_member's_sign": {"agree": 6, "disagree": 0}, "on_each_pair's_order": {"agree": 15, "disagree": 0}, "mean_difference": -11.0, "mean_absolute_difference_as_percent_of_the_mean_size": 5.2, "mean_absolute_difference_in_changes_between_members_as_percent_of_their_mean_size": 5.9}, "r²SCAN against HSE06": {"on_each_member's_sign": {"agree": 6, "disagree": 0}, "on_each_pair's_order": {"agree": 13, "disagree": 1, "too_close_to_tell": 1}, "mean_difference": 22.5, "mean_absolute_difference_as_percent_of_the_mean_size": 10.6, "mean_absolute_difference_in_changes_between_members_as_percent_of_their_mean_size": 23.1}, "PBEsol against HSE06": {"on_each_member's_sign": {"agree": 6, "disagree": 0}, "on_each_pair's_order": {"agree": 14, "disagree": 1}, "mean_difference": -48.6, "mean_absolute_difference_as_percent_of_the_mean_size": 22.8, "mean_absolute_difference_in_changes_between_members_as_percent_of_their_mean_size": 21.7}}}]}